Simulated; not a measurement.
{"property": "local vibrational modes of a defect", "host": "wurtzite GaN", "formula": "GaN", "defect": "S on a site of N paired with a vacancy of N", "symbol": "S_N–v_N", "charge": "0", "space_group_of_the_host": "P6_3mc", "series": ["Local modes of S on a site of N paired with another defect, in wurtzite GaN", "Local modes of S_N–v_N in wurtzite GaN, by charge", "Local modes of S_N–v_N(0) across hosts"], "method": "Every value is calculated by DFT, and not measured, in the plane-wave PAW program VASP 6.6.1, and is in the meta-GGA r²SCAN unless it's under another method's name. The cell has 72 sites, on the lattice of r²SCAN in our DFT code, with one mean-value k-point, a cutoff of 500 eV and the PAW files Ga_d_GW, N_GW_new and S_GW. Each run began with a rough one in PBEsol. The form and spin that it starts from were the lowest at this charge in HSE06, in a search of many sites, shapes and spins in our DFT code, on an earlier build, in which this charge is stable for some Fermi levels. That leaves out states whose carrier spreads into the host's bands. Such a search misses a lower form in about 4% of cases. r²SCAN relaxed that start, and moved the light atom (S#1) by ±0.02 Å along three axes. The other force constants began as the perfect supercell's in r²SCAN, with guessed springs for new bonds. Those that a local mode needs were then calculated, by further moves along it, until at least 95% of it lay along calculated moves. That analysis is by our own code. To compare methods, the screened hybrid HSE06 and the GGAs PBEsol and RPBE were each set to relax the defect in that cell, and to move it there along the highest of those modes, up to three (only the highest of a degenerate set), allowing for a small change in their shape. All keep that one lattice. Each method's own would change its values. There is no dispersion term, spin–orbit coupling, temperature or zero-point expansion of the lattice.", "lab_check": "For modes of heavier atoms, r²SCAN passed a check against 45 measured lines in semiconductors, with none in an oxide. It found no mode for one. Its harmonic values of the rest were 2.0% off on average and 9% at worst, and its changes between defects in one host were 8% off, with the right sign in 269 of the 270 that were over 3%. HSE06 was about 2% off, and PBEsol and RPBE 3 to 4% too low. Over both H and heavier atoms, 45 isotope shifts were 4.6% off. Most of the measured lines were read in abstracts, reviews and tables, and no mode in a gap of the host's bands was among them.", "known_error": "In 95 defects in oxides, nitrides and other crystals with wide gaps, a cell of about twice this size changed local modes by 0.5% on average and 2.6% at most, but for one that relaxed otherwise. A 2×2×2 k-mesh changed those of about 120 defects by 0.2% on average and 3% at most. Harder PAW files at 950 eV changed 115 defects' modes by 0.5% on average and 7% at most. Moving every atom changed three defects' by at most 0.2%. A mode near a band's edge can count as local in one cell and not in another, and one can be missed if it's weakly localised, above all in a gap, or if it lies mostly on a displaced neighbour. Under 1,000 cm⁻¹ HSE06's values, which come from its forces, are now and then rough. ", "definitions": "A local mode here lies outside the perfect crystal's phonon bands (over 1% above their top, or in a gap and 2.5% clear of them), and has at least 30% of its kinetic energy on the light atoms and their neighbours. The defect's other atoms may have modes of their own, which are given apart, and only where they were calculated and lie over 2% above the bands. The point group is that of the atoms within about 3 Å of the defect, to 0.05 Å. Modes that it makes degenerate are given as one, at their mean, since the cell's shape and its k-points can split them, and can lower the point group too. Wavenumbers are harmonic unless they're called anharmonic, and are for each element's commonest isotope. Whether a mode shows in infrared absorption or Raman scattering isn't calculated. A light atom's force constants and own wavenumbers are with every other atom held, along its three principal axes, and aren't lines of a spectrum. Its quartiles are those of the wavenumbers among which its kinetic energy along that axis is shared once all atoms move. Inside the host's bands these are rough, since they rest mostly on the perfect crystal's force constants, and are no sharp lines. A small v is a vacancy.", "notes": ["In the search r²SCAN preferred a somewhat different structure, so in r²SCAN this one may be metastable."], "structure_in_r²SCAN": {"shape": "One S lies on a 4-fold site of N, with 4 Ga at 2.26 to 2.38 Å. A 4-fold site of N is empty, 2.99 Å from the S. Of the host's other atoms, these have drawn together: Ga–Ga from 3.18 to 2.47 Å and Ga–Ga from 3.18 to 2.66 Å.", "point_group": "Cs", "atoms_Å": {"S#1": "0.000 0.000 0.000", "Ga#2": "0.012 -2.056 0.949", "Ga#3": "1.809 1.082 0.870", "Ga#4": "-1.813 1.079 0.872", "Ga#5": "-0.002 -0.094 -2.381"}, "largest_force_left_eV/Å": 0.006}, "electrons_in_r²SCAN": {"net_spin_μB": 0, "least_gap_within_one_spin_at_the_k_point_eV": 1.8, "energies_of_other_net_spins_above_it_unrelaxed_eV": {"2 μB": 1.61}}, "top_of_the_host's_phonon_bands_in_r²SCAN": "742 cm⁻¹, from the force constants of a perfect cell of 156 sites. Those lack the long-range field of the longest longitudinal optical waves, which may lie higher, or in a gap. Without that field a gap among the optical bands can also close, and a mode in it then isn't listed.", "local_modes": [{"r²SCAN_wavenumber_cm⁻¹": 384, "degeneracy": 1, "lies": "in the gap between the host's phonon bands, from 342 to 538 cm⁻¹", "motion": "It mainly stretches Ga#2–S#1.", "shares_of_its_kinetic_energy": {"S#1": 0.76, "Ga#2": 0.17}, "moves_for_a_longest_of_1": {"S#1": "0.03 0.95 -0.30", "Ga#2": "0.00 -0.29 0.15", "Ga#3": "-0.06 -0.07 -0.02", "Ga#4": "0.04 -0.07 -0.02"}, "changes_of_bonds_with_those_moves": {"S#1–Ga#2": 1.32, "S#1–Ga#3": -0.45, "S#1–Ga#4": -0.39, "S#1–Ga#5": -0.29}, "direction_of_S#1's_move": "73° from the c axis", "isotopes_in_r²SCAN": [{"change": "³⁴S in place of ³²S at S#1", "wavenumber_cm⁻¹": 375, "shift_cm⁻¹": -8.6}], "by_method_cm⁻¹": {"r²SCAN": 384, "HSE06": 382, "PBEsol": 371, "RPBE": 379}, "methods'_range_as_%_of_their_mean": 3.3}, {"r²SCAN_wavenumber_cm⁻¹": 375, "degeneracy": 1, "lies": "in the gap between the host's phonon bands, from 342 to 538 cm⁻¹", "shares_of_its_kinetic_energy": {"S#1": 0.77, "Ga#3": 0.1, "Ga#4": 0.09}, "moves_for_a_longest_of_1": {"S#1": "-1.00 0.02 -0.04", "Ga#3": "0.21 0.09 0.09", "Ga#4": "0.20 -0.09 -0.08"}, "changes_of_bonds_with_those_moves": {"S#1–Ga#3": 1.05, "S#1–Ga#4": -1.02}, "direction_of_S#1's_move": "87° from the c axis", "isotopes_in_r²SCAN": [{"change": "³⁴S in place of ³²S at S#1", "wavenumber_cm⁻¹": 366, "shift_cm⁻¹": -8.5}], "by_method_cm⁻¹": {"r²SCAN": 375, "HSE06": 373, "PBEsol": 363, "RPBE": 371}, "methods'_range_as_%_of_their_mean": 3.3}, {"r²SCAN_wavenumber_cm⁻¹": 354, "degeneracy": 1, "lies": "in the gap between the host's phonon bands, from 342 to 538 cm⁻¹", "shares_of_its_kinetic_energy": {"S#1": 0.59, "Ga#4": 0.08, "Ga#3": 0.07, "Ga#5": 0.04}, "moves_for_a_longest_of_1": {"S#1": "-0.04 0.31 0.95", "Ga#2": "0.00 0.07 -0.09", "Ga#3": "-0.12 -0.11 -0.17", "Ga#4": "0.14 -0.13 -0.17", "Ga#5": "0.01 0.04 -0.17"}, "changes_of_bonds_with_those_moves": {"S#1–Ga#2": -0.21, "S#1–Ga#3": -0.69, "S#1–Ga#4": -0.78, "S#1–Ga#5": 1.13}, "direction_of_S#1's_move": "18° from the c axis", "isotopes_in_r²SCAN": [{"change": "³⁴S in place of ³²S at S#1", "no_value": "It then mixes with other modes, or no longer counts as local."}], "by_method_cm⁻¹": {"r²SCAN": 354, "HSE06": 352, "PBEsol": 344, "RPBE": 354}, "methods'_range_as_%_of_their_mean": 2.8}], "light_atoms_in_r²SCAN": [{"atom": "S#1", "neighbours_Å": {"Ga#2": 2.265, "Ga#3": 2.28, "Ga#4": 2.283, "Ga#5": 2.383}, "principal_axes": [{"axis": "-0.05 -0.93 0.38", "force_constant_eV/Å²": 15.2, "own_wavenumber_cm⁻¹": 359, "quartiles_cm⁻¹": [380, 380, 380]}, {"axis": "1.00 -0.03 0.06", "force_constant_eV/Å²": 14.6, "own_wavenumber_cm⁻¹": 353, "quartiles_cm⁻¹": [370, 370, 370]}, {"axis": "-0.05 0.38 0.92", "force_constant_eV/Å²": 12.8, "own_wavenumber_cm⁻¹": 330, "quartiles_cm⁻¹": [330, 350, 350]}]}], "bonds_by_method_Å": {"mean from S#1 to Ga#2, Ga#3 and Ga#4": {"r²SCAN": 2.276, "HSE06": 2.279, "PBEsol": 2.278, "RPBE": 2.277}}, "host_crystal": {"primitive_cell_Å": ["3.1839 0.0000 0.0000", "-1.5920 2.7574 0.0000", "0.0000 0.0000 5.1846"], "supercell_matrices": {"72 sites": [[-2, 1, 1], [2, -1, 1], [3, 3, 1]]}}, "run_times": ["r²SCAN relaxation, force constants and local modes, in VASP, in the small cell (71 atoms): 1,571 s on 16 vCPUs (AMD EPYC).", "HSE06 relaxation and displacements, in VASP, in the small cell (71 atoms): 2,115 s on 32 vCPUs (AMD EPYC).", "PBEsol relaxation and displacements, in VASP, in the small cell (71 atoms): 362 s on 16 vCPUs (Intel Xeon).", "RPBE relaxation and displacements, in VASP, in the small cell (71 atoms): 448 s on 16 vCPUs (Intel Xeon).", "r²SCAN single point at another spin, in VASP, in the small cell (71 atoms): 301 s on 16 vCPUs (AMD EPYC)."]}